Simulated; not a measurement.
{"formula": "CsNbO3", "space_group": "P-1", "property": "orbital make-up of the electronic states", "method": {"name": "r²SCAN, with Löwdin's projections of the states", "program": "our DFT code", "known_error": "In our tests on 61 crystals, our DFT code and VASP agreed within 0.05 eV on a centre and 1 point on a share nine times in ten, but another choice of orbitals often changes a share by 10 to 60% of itself, and typically moves a centre by 0.1 eV, or by 0.3 for an early metal's d and 0.7 for a metal's p."}, "notes": ["Our DFT code projects the states on free atoms' orbitals, made orthogonal by Löwdin's method, and our own script averages over energy, so counts and shares are approximate.", "A shell's centre is the mean energy of the middle 80% of its filled states, over all its element's atoms, and its marks are the means around their 10% and 90% points. Its count includes its share of the bonds, so a formally empty shell has one too.", "What a shell has below the lowest energy that is counted, as in the 2s bands of N, O and F, is left out, so its count can be short.", "Energies are from the valence-band top, and states are counted down to −12 eV, or −17 for Cs 5p. A shell may have gaps between its marks, so its centre is a mean and needn't be a level. Weight in a distant band can pull a mark far out, and the centre too.", "The shares of the highest filled and the lowest empty state are means over any states that are degenerate with them. Those within 0.3 eV can differ, since a flatter band nearby can outweigh that state.", "The rest of the states lies in shells that aren't named, such as most elements' outer s, or in no orbital, as between the atoms. Most metals' empty p shells aren't projected on, so their neighbours' counts and shares take in part of that weight.", "The empty d shell of Cs isn't projected on, so the other atoms' shares take in part of that weight.", "These states are calculated without spin–orbit coupling, which would split Cs 5p.", "The remaining notes are on the crystal's structure and ground state.", "In a wide-gap oxide of Ti, V, Nb, Ta, Mo or W, the gap in r²SCAN is typically 0 to 15% below the measured edge of absorption, by our tests."], "values": {"filled_shells": {"Cs 5p": {"electrons_per_atom": 5.9, "centre_eV": -6.61, "lower_mark_eV": -7.1, "upper_mark_eV": -5.6}, "Nb 4d": {"electrons_per_atom": 2.6, "centre_eV": -3.03, "lower_mark_eV": -4.3, "upper_mark_eV": -1.6}, "O 2p": {"electrons_per_atom": 4.9, "centre_eV": -1.75, "lower_mark_eV": -3.9, "upper_mark_eV": -0.4}}, "shares_within_0.3_eV_of_the_valence_band_top_percent": {"O 2p": 96, "Nb 4d": 1, "the rest": 3}, "shares_within_0.3_eV_of_the_conduction_band_bottom_percent": {"Nb 4d": 80, "O 2p": 16, "the rest": 5}, "shares_of_the_highest_filled_state_percent": {"O 2p": 96, "Nb 4d": 1, "the rest": 3}, "shares_of_the_lowest_empty_state_percent": {"Nb 4d": 79, "O 2p": 14, "the rest": 7}}, "structure": {"cell": {"a": 5.137, "b": 8.896, "c": 9.268, "alpha": 114.55, "beta": 93.46, "gamma": 94.09}, "sites": [["Cs", "1a", 0, 0, 0], ["Cs", "1b", 0, 0, 0.5], ["Cs", "2i", 0.4159, 0.7098, 0.1022], ["Nb", "2i", 0.0271, 0.5062, 0.3178], ["Nb", "2i", 0.4973, 0.7072, 0.6372], ["O", "2i", 0.0946, 0.4086, 0.8133], ["O", "2i", 0.212, 0.7113, 0.7613], ["O", "2i", 0.238, 0.4284, 0.5107], ["O", "2i", 0.2793, 0.701, 0.4533], ["O", "2i", 0.2961, 0.3732, 0.2142], ["O", "2i", 0.368, 0.0799, 0.2827]], "relaxed_in": "r²SCAN", "starting_structure": "a guess, made by putting other elements into another crystal's structure, and relaxing or resizing it with learned potentials"}, "ground_state": {"method": "r²SCAN", "program": "our DFT code", "energy_above_hull_meV_per_atom": 0, "magnetic_order": "none"}, "notes_on_the_results": {"notes": ["The highest energy at which Cs 5p holds most of the states is −5.86 eV, and the next band begins 1.40 eV above that."]}, "run_times": {"this_property": ["Our DFT code, r²SCAN single point with density of states (20 atoms, 45 k-points, 539-point k-mesh for the density of states): 1.7 min on 16 vCPUs (Intel Xeon)."]}}